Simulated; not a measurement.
{"series": "Thermal ALD on Mo₃Si(110) from Mo(N(CH3)2)4", "what_changes": "the co-reactant", "about": "These values are gathered from the members' own records, and the series may have further members that aren't given here. A pair of members is compared in the methods that have both. The methods disagree on it if two put it in opposite orders, each by more than any stated margin, and it's otherwise too close to tell if one is within that margin. Signs are counted likewise. A percentage is null where the mean size is within the margin. Agreement between methods doesn't show that they're right.", "quantities": [{"quantity": "the width of the film's window of self-limited growth up to 400 °C, in K (25 for each temperature in it)", "methods_and_checks": ["Our own mean-field simulations of thermal ALD on one face of the film, every 25 °C from 50 to 650 °C, with rate constants from plane-wave DFT: rev-vdW-DF2's structures and vibrations, and each functional's single points. Doses are 10 Pa of the precursor for 2 s and 100 Pa of each co-reactant for 10 s. optB88-vdW is close kin to rev-vdW-DF2, and RPBE has no dispersion, which can give a molecule a false barrier to landing. The model has only the film's own surface and buries free carbon only where a quantity says so, so it can miss the decomposition that ends a real window. It assumes that by-products never return, so that an uphill cycle can run, that a dose of Si or B limits itself, and that just one layer of a compound film can react in a cycle, and mixes freely. It also assumes that H and a co-reactant's own species don't crowd the precursor's, though in DFT's layers they do. Many windows rest on that, so a note gives rev-vdW-DF2's value with shared crowding where it differs. Each cycle has its own list of steps, whose choice can change a carbon-bearing precursor's growth hundreds of times, and decide whether there is any. A full layer can jam, since a step's products need their whole size in it, which can give a false lack of growth. Growth can be very sensitive to those sizes: making one residue 7% smaller cut one cycle's a hundredfold, and giving fragments that differ only in H their own sizes, in place of one, moved some onsets by over 200 K, in several functionals alike. Growth counts as the film's where it's near its composition, the precursor doesn't go on depositing with its residues, and no one foreign solid stays favoured, with over one atom a nm² of its foreign elements on the face, through all the doses (in unlimited growth, the precursor's) of the last cycle, or of most of the last ones where they swing. One usually is after some dose, so a real film may be impure. Growth doesn't count as self-limited where a longer dose of the precursor, or of a co-reactant with Al or Zn, was found to raise the deposit steeply, to several layers. All four functionals put every checked deposition from a halide, a carbonyl or RuO4 too far uphill, by about half of its enthalpy's mean size, so a lack of growth, or etching, may be false even where they agree. This model missed our pass mark against published processes (70% of each outcome right, and temperatures within 50 K, better than guessing their median and 75% in order). So did an earlier version, whose cases guided its changes. It ran at its own doses, on flat faces, and is fitted to no case, but wasn't built blind to any. Growth counted, self-limited or not, at any temperature that the paper tried, unless one foreign solid stayed favoured. The figures are rev-vdW-DF2's. Its new cases are too few for a pass. Of 6 processes that grew the metal, it grew it in 3, but all of those are just old cases with one more dose. In 6 that grew an oxide or a nitride, it grew no metal, but nothing else either. For 7 precursors, its temperatures of decomposition were a mean 219 K from the published ones (42% of the absolute temperature; +162 K with its sign), or 120 K (23%; +40 K) if their carbon can become graphite, against 85 K for guessing their median. Many of the published ones are only upper bounds, and one is disputed. On the old cases, which are no test of the changes, it grew the metal in 19 of the 24 that did (RPBE in 4, and rev-vdW-DF2 in 2 if every adsorbate crowds every other), and wrongly in 3 of the 11 that didn't. It was off by 78 K (16%; +58 K) in 18 lowest reported temperatures of growth, against 47 K for guessing, and by 267 K (50%; +255 K) in 8 of decomposition, or 126 K (24%; +37 K) with graphite, against 86 K. Temperatures outside 50 to 650 °C count as those ends, and without graphite 9 of the 15 precursors didn't decompose below 650 °C. Most of the processes that grew the metal burn the ligands of Ru, Rh or Ir, and none confirms the model's growth from a chloride, or of a silicide or an aluminide. The model also missed our pass mark on published processes for Co, Cu, Ni, Pt, W and four nitrides, with no silicide or aluminide among them. They were listed beforehand, but the model was then changed after runs on closely related cycles, and a few weren't calculated. In rev-vdW-DF2 it grew the metal in 13 of 15 that did (7 if every adsorbate crowds every other, and 4 in RPBE), though two of those were only a Cu precursor's own decomposition. The count stayed at 13 until more of nitrogen's steps were added, which made it 14, but that came after these results had been seen, so the gain is no test. It grew the metal in just 2 of 12 more that had been set aside as poorer tests. It grew a conducting nitride in 2 of 10 that did, and only from 450 °C. Of 28 that gave an oxide, another nitride or nothing, it wrongly grew the conductor in 11 (4 with that crowding), and nothing in 14. With O₂ or O₃ as the only co-reactant, all 12 processes of Co, Cu, Ni and W really gave oxides, but it gave the metal in 7. It was off by a mean 122 K (23% of the absolute temperature; +89 K with its sign) in 11 lowest reported temperatures of growth, most of all on the nitrides, against 79 K for guessing their median. In 11 temperatures of decomposition, many only bounds and none on Cu or Ni, it was off by 264 K (51%; +264 K), or 135 K (26%; +84 K) with graphite, against 66 K. Those figures count as 650 °C the 2 that didn't grow below that, and the 7 that didn't decompose (1 with graphite)."], "members": [{"member": "Si2Cl6 and then H2", "note": "Any metal from the precursor by itself grows at this compound face's rates, though it would soon cover the face, so such growth may be false. The precursor's carbon has no sink in the model's main runs, so any that stays shuts the face, and limits the growth by assumption. A lack of deposition by the precursor alone, or a window's upper end, is therefore no sign that it's stable. In the other limit, if its carbon can also become graphite with no barrier, which may be too easy, the precursor alone first goes on depositing at 100 °C in rev-vdW-DF2. Only bare C atoms and chains become graphite, so any other fragments can jam the face, and delay that by over 100 K. Growth counts as self-limited at 225 and 375 to 500 °C in rev-vdW-DF2; 300 and 475 to 650 °C in r²SCAN+rVV10; 275 to 450 °C in optB88-vdW, though it's unlimited at a lower temperature. Only thresholds tell the two apart, so it may still rise in step with the dose. Near or below the simulated amounts of N*, DFT's layers rebuild the face or react, so their saturation is unsure, and a real face may go on reacting.", "rev-vdW-DF2": 0.0, "r²SCAN+rVV10": 0.0, "optB88-vdW": 0.0, "RPBE": 0.0}, {"member": "Si2H6", "note": "Any metal from the precursor by itself grows at this compound face's rates, though it would soon cover the face, so such growth may be false. The precursor's carbon has no sink in the model's main runs, so any that stays shuts the face, and limits the growth by assumption. A lack of deposition by the precursor alone, or a window's upper end, is therefore no sign that it's stable. In the other limit, if its carbon can also become graphite with no barrier, which may be too easy, the precursor alone first goes on depositing at 100 °C in rev-vdW-DF2. Only bare C atoms and chains become graphite, so any other fragments can jam the face, and delay that by over 100 K.", "rev-vdW-DF2": 0.0, "r²SCAN+rVV10": 0.0, "optB88-vdW": 0.0, "RPBE": 0.0}, {"member": "Si3H8", "note": "Any metal from the precursor by itself grows at this compound face's rates, though it would soon cover the face, so such growth may be false. The precursor's carbon has no sink in the model's main runs, so any that stays shuts the face, and limits the growth by assumption. A lack of deposition by the precursor alone, or a window's upper end, is therefore no sign that it's stable. In the other limit, if its carbon can also become graphite with no barrier, which may be too easy, the precursor alone first goes on depositing at 100 °C in rev-vdW-DF2. Only bare C atoms and chains become graphite, so any other fragments can jam the face, and delay that by over 100 K.", "rev-vdW-DF2": 0.0, "r²SCAN+rVV10": 0.0, "optB88-vdW": 0.0, "RPBE": 0.0}, {"member": "SiCl4 and then H2", "note": "Any metal from the precursor by itself grows at this compound face's rates, though it would soon cover the face, so such growth may be false. The precursor's carbon has no sink in the model's main runs, so any that stays shuts the face, and limits the growth by assumption. A lack of deposition by the precursor alone, or a window's upper end, is therefore no sign that it's stable. In the other limit, if its carbon can also become graphite with no barrier, which may be too easy, the precursor alone first goes on depositing at 100 °C in rev-vdW-DF2. Only bare C atoms and chains become graphite, so any other fragments can jam the face, and delay that by over 100 K. Growth counts as self-limited at 225 and 375 to 525 °C in rev-vdW-DF2; 300 and 450 to 625 °C in r²SCAN+rVV10; 150 and 275 to 450 °C in optB88-vdW, though it's unlimited at a lower temperature. Only thresholds tell the two apart, so it may still rise in step with the dose. Near or below the simulated amounts of N*, DFT's layers rebuild the face or react, so their saturation is unsure, and a real face may go on reacting.", "rev-vdW-DF2": 0.0, "r²SCAN+rVV10": 0.0, "optB88-vdW": 0.0, "RPBE": 0.0}, {"member": "SiH2Cl2", "note": "Any metal from the precursor by itself grows at this compound face's rates, though it would soon cover the face, so such growth may be false. At 150 °C in optB88-vdW the deposit rises in step with the precursor's dose, though the precursor alone deposits almost nothing. That run has only the shared steps, and may crowd the precursor's own O, N or Si differently, so either result may be false. The precursor's carbon has no sink in the model's main runs, so any that stays shuts the face, and limits the growth by assumption. A lack of deposition by the precursor alone, or a window's upper end, is therefore no sign that it's stable. In the other limit, if its carbon can also become graphite with no barrier, which may be too easy, the precursor alone first goes on depositing at 100 °C in rev-vdW-DF2. Only bare C atoms and chains become graphite, so any other fragments can jam the face, and delay that by over 100 K. Growth counts as self-limited at 125 and 275 to 375 °C in optB88-vdW, though it's unlimited at a lower temperature. Only thresholds tell the two apart, so it may still rise in step with the dose.", "rev-vdW-DF2": 0.0, "r²SCAN+rVV10": 0.0, "optB88-vdW": 0.0, "RPBE": 0.0}, {"member": "SiH2I2", "note": "Any metal from the precursor by itself grows at this compound face's rates, though it would soon cover the face, so such growth may be false. The precursor's carbon has no sink in the model's main runs, so any that stays shuts the face, and limits the growth by assumption. A lack of deposition by the precursor alone, or a window's upper end, is therefore no sign that it's stable. In the other limit, if its carbon can also become graphite with no barrier, which may be too easy, the precursor alone first goes on depositing at 100 °C in rev-vdW-DF2. Only bare C atoms and chains become graphite, so any other fragments can jam the face, and delay that by over 100 K. Growth counts as self-limited at 275 to 300 °C in optB88-vdW, though it's unlimited at a lower temperature. Only thresholds tell the two apart, so it may still rise in step with the dose.", "rev-vdW-DF2": 0.0, "r²SCAN+rVV10": 0.0, "optB88-vdW": 0.0, "RPBE": 0.0}, {"member": "SiH3CH3", "note": "Any metal from the precursor by itself grows at this compound face's rates, though it would soon cover the face, so such growth may be false. The precursor's carbon has no sink in the model's main runs, so any that stays shuts the face, and limits the growth by assumption. A lack of deposition by the precursor alone, or a window's upper end, is therefore no sign that it's stable. In the other limit, if its carbon can also become graphite with no barrier, which may be too easy, the precursor alone first goes on depositing at 100 °C in rev-vdW-DF2. Only bare C atoms and chains become graphite, so any other fragments can jam the face, and delay that by over 100 K.", "rev-vdW-DF2": 0.0, "r²SCAN+rVV10": 0.0, "optB88-vdW": 0.0, "RPBE": 0.0}, {"member": "SiH3Cl", "note": "Any metal from the precursor by itself grows at this compound face's rates, though it would soon cover the face, so such growth may be false. The precursor's carbon has no sink in the model's main runs, so any that stays shuts the face, and limits the growth by assumption. A lack of deposition by the precursor alone, or a window's upper end, is therefore no sign that it's stable. In the other limit, if its carbon can also become graphite with no barrier, which may be too easy, the precursor alone first goes on depositing at 100 °C in rev-vdW-DF2. Only bare C atoms and chains become graphite, so any other fragments can jam the face, and delay that by over 100 K. ", "rev-vdW-DF2": 0.0, "r²SCAN+rVV10": 0.0, "optB88-vdW": 0.0, "RPBE": 0.0}, {"member": "SiH3N(CH3)2", "note": "Any metal from the precursor by itself grows at this compound face's rates, though it would soon cover the face, so such growth may be false. The precursor's carbon has no sink in the model's main runs, so any that stays shuts the face, and limits the growth by assumption. A lack of deposition by the precursor alone, or a window's upper end, is therefore no sign that it's stable. In the other limit, if its carbon can also become graphite with no barrier, which may be too easy, the precursor alone first goes on depositing at 100 °C in rev-vdW-DF2. Only bare C atoms and chains become graphite, so any other fragments can jam the face, and delay that by over 100 K. Growth counts as self-limited at 250 to 325 °C in optB88-vdW, though it's unlimited at a lower temperature. Only thresholds tell the two apart, so it may still rise in step with the dose.", "rev-vdW-DF2": 0.0, "r²SCAN+rVV10": 0.0, "optB88-vdW": 0.0, "RPBE": 0.0}, {"member": "SiH4", "note": "Any metal from the precursor by itself grows at this compound face's rates, though it would soon cover the face, so such growth may be false. The precursor's carbon has no sink in the model's main runs, so any that stays shuts the face, and limits the growth by assumption. A lack of deposition by the precursor alone, or a window's upper end, is therefore no sign that it's stable. In the other limit, if its carbon can also become graphite with no barrier, which may be too easy, the precursor alone first goes on depositing at 100 °C in rev-vdW-DF2. Only bare C atoms and chains become graphite, so any other fragments can jam the face, and delay that by over 100 K.", "rev-vdW-DF2": 0.0, "r²SCAN+rVV10": 0.0, "optB88-vdW": 0.0, "RPBE": 0.0}, {"member": "SiH4 and then H2", "note": "Any metal from the precursor by itself grows at this compound face's rates, though it would soon cover the face, so such growth may be false. The precursor's carbon has no sink in the model's main runs, so any that stays shuts the face, and limits the growth by assumption. A lack of deposition by the precursor alone, or a window's upper end, is therefore no sign that it's stable. In the other limit, if its carbon can also become graphite with no barrier, which may be too easy, the precursor alone first goes on depositing at 100 °C in rev-vdW-DF2. Only bare C atoms and chains become graphite, so any other fragments can jam the face, and delay that by over 100 K. Growth counts as self-limited at 300 and 450 to 650 °C in r²SCAN+rVV10; 275 to 450 °C in optB88-vdW, though it's unlimited at a lower temperature. Only thresholds tell the two apart, so it may still rise in step with the dose. Growth counts as self-limited at 225 and 375 to 450 °C in rev-vdW-DF2, but may not be saturated, since at up to 100 K less the deposit rises steeply with a longer dose. Near or below the simulated amounts of N*, DFT's layers rebuild the face or react, so their saturation is unsure, and a real face may go on reacting.", "rev-vdW-DF2": 0.0, "r²SCAN+rVV10": 0.0, "optB88-vdW": 0.0, "RPBE": 0.0}, {"member": "SiHCl3 and then H2", "note": "Any metal from the precursor by itself grows at this compound face's rates, though it would soon cover the face, so such growth may be false. The precursor's carbon has no sink in the model's main runs, so any that stays shuts the face, and limits the growth by assumption. A lack of deposition by the precursor alone, or a window's upper end, is therefore no sign that it's stable. In the other limit, if its carbon can also become graphite with no barrier, which may be too easy, the precursor alone first goes on depositing at 100 °C in rev-vdW-DF2. Only bare C atoms and chains become graphite, so any other fragments can jam the face, and delay that by over 100 K. Growth counts as self-limited at 225 and 375 to 650 °C in rev-vdW-DF2; 300 to 325 and 450 to 650 °C in r²SCAN+rVV10; 275 to 475 °C in optB88-vdW, though it's unlimited at a lower temperature. Only thresholds tell the two apart, so it may still rise in step with the dose. In rev-vdW-DF2 at 200 and 300 to 400 °C a dose converts or removes nearly all of the main solid in the one layer within reach, so with a deeper reach it might go on. Near or below the simulated amounts of N*, DFT's layers rebuild the face or react, so their saturation is unsure, and a real face may go on reacting.", "rev-vdW-DF2": 0.0, "r²SCAN+rVV10": 0.0, "optB88-vdW": 25.0, "RPBE": 0.0}], "agreement": {"margin": 25.0, "all methods but RPBE": {"on_each_member's_sign": {"agree": 0, "disagree": 0, "too_close_to_tell": 12}, "on_each_pair's_order": {"agree": 0, "disagree": 0, "too_close_to_tell": 66}}, "all methods": {"on_each_member's_sign": {"agree": 0, "disagree": 0, "too_close_to_tell": 12}, "on_each_pair's_order": {"agree": 0, "disagree": 0, "too_close_to_tell": 66}}, "r²SCAN+rVV10 against rev-vdW-DF2": {"on_each_member's_sign": {"agree": 0, "disagree": 0, "too_close_to_tell": 12}, "on_each_pair's_order": {"agree": 0, "disagree": 0, "too_close_to_tell": 66}, "mean_difference": 0.0, "mean_absolute_difference_as_percent_of_the_mean_size": null, "mean_absolute_difference_in_changes_between_members_as_percent_of_their_mean_size": null}, "optB88-vdW against rev-vdW-DF2": {"on_each_member's_sign": {"agree": 0, "disagree": 0, "too_close_to_tell": 12}, "on_each_pair's_order": {"agree": 0, "disagree": 0, "too_close_to_tell": 66}, "mean_difference": 2.08, "mean_absolute_difference_as_percent_of_the_mean_size": null, "mean_absolute_difference_in_changes_between_members_as_percent_of_their_mean_size": null}, "RPBE against rev-vdW-DF2": {"on_each_member's_sign": {"agree": 0, "disagree": 0, "too_close_to_tell": 12}, "on_each_pair's_order": {"agree": 0, "disagree": 0, "too_close_to_tell": 66}, "mean_difference": 0.0, "mean_absolute_difference_as_percent_of_the_mean_size": null, "mean_absolute_difference_in_changes_between_members_as_percent_of_their_mean_size": null}}}]}